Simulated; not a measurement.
{"property": "how strain changes a point defect's energies", "host": "monoclinic HfO2", "formula": "HfO2", "defect": "Si on a site of Hf paired with a vacancy of Hf", "symbol": "Si_Hf–v_Hf", "method": "Plane-wave PAW DFT, in a supercell of 144 sites with one k-point away from Γ, Gaussian smearing of 0.01 eV and no symmetry, at 0 K and without vibrations, dispersion or spin–orbit coupling. Each charge starts from its own lowest site, structure and spin, which a search of many sites, rebonded shapes and random moves had found in r²SCAN and HSE06, without strain and with an older build. HSE06 relaxed the atoms to 0.005 eV/Å without strain, and to 0.01 at each strain of the series. DD-r²SCAN and r²SCAN each moved the atoms again, without strain. Each method has its own lattice and elastic constants, and its cutoff's middle is 510 eV in HSE06, 570 eV in DD-r²SCAN and 570 eV in r²SCAN. DD-r²SCAN is a dielectric-dependent global hybrid on r²SCAN, whose 22.0% of exact exchange is the inverse of r²SCAN's optical permittivity. Each relaxed cell was searched for lower electronic states, with an open shell's net spin held. A strained one starts from the unstrained structure and magnetic order, so another form may come lower under strain. Dipoles come from the stress less the perfect supercell's, averaged over the defect's own symmetry. Charged formation energies have Kumagai and Oba's correction, with r²SCAN's static permittivity and its slope in the strain. Their dipoles take the band edge's own slope, in place of the program's estimated offset.", "known_error": "Against measurements, and as a share of their mean size, HSE06 missed the volumes of 12 dopants in Si, Ge, GaAs and diamond by 20% on average, the pressure shifts of 16 levels in Si, Ge, GaAs and InP by 19%, and the traceless dipoles of 6 defects in Si and diamond by 26%, with every clear sign right. Most of those levels' shifts are largely the band's own. No other host was checked, and so no oxide or nitride.", "definitions": "Strain and stress are positive in tension. The conventional cell's a lies along x and its b in the plane of x and y, and tensors are listed as xx, yy, zz, yz, xz and xy. The elastic dipole is minus the formation energy's slope in the strain, with the atoms' chemical potentials fixed. The relaxation volume is that energy's slope in the pressure, where 1 Å³ is 6.24 meV/GPa. It's the crystal's change of volume at a fixed number of sites. An atom's listed neighbours are only its nearest, and may leave out bonds that are over about a tenth longer. So these volumes and the series leave out the new site that a vacancy's atom may take elsewhere, which its formation volume and enthalpy would include. A charged defect's values depend on where its electrons go, and have the Fermi level tied to the valence band's top unless they name the conduction band. Where a strain splits either edge, dipoles and slopes take its mean, while the series takes the highest valence state and the lowest conduction one. Under biaxial strain the crystal is a film on the named plane with a free face, and under uniaxial stress a bar along the named direction with free sides, both by linear elasticity. The values hold only for the printed form and its copies under the host's symmetry. Any form on an unlike site or along an unlike bond wasn't strained, though it can lie close in energy and have slopes of the other sign.", "notes": ["By the search it can also take the charge -4 and 0, at which it wasn't strained.", "All the methods share a supercell and k-point that needn't have the host's symmetry. Where an unpaired electron has nearly equal orbitals to choose from, that can pick one or turn the dipole."], "host_crystal": {"space_group": "P2_1/c", "a_b_c_Å": {"HSE06": [5.127, 5.174, 5.302], "DD-r²SCAN": [5.102, 5.164, 5.274], "r²SCAN": [5.113, 5.182, 5.295]}, "β_in_HSE06_degrees": 99.6, "volume_per_atom_Å3": {"HSE06": 11.56, "DD-r²SCAN": 11.42, "r²SCAN": 11.53}, "bulk_modulus_GPa": {"HSE06": 209, "DD-r²SCAN": 202, "r²SCAN": 195}, "elastic_constants_in_HSE06_GPa": {"C11": 358, "C12": 180, "C13": 107, "C15": 45, "C22": 421, "C23": 174, "C25": -9, "C33": 305, "C35": 2, "C44": 97, "C46": -11, "C55": 101, "C66": 141}, "band_gap_eV": {"HSE06": 5.72, "DD-r²SCAN": 6.59, "r²SCAN": 4.59}, "gap_under_pressure_meV_per_GPa": {"HSE06": 0.4, "DD-r²SCAN": 7.8, "r²SCAN": 5.4}, "dipole_to_add_per_unit_charge_for_the_conduction_band_in_HSE06_eV": [0.9, 1.7, -2.1, 0.0, -2.7, 0.0]}, "states": [{"charge": -3, "net_spin_μB": 1, "structure_in_HSE06": {"point_group_within_0.04_Å": "1", "in_words": "One Si lies between the sites, with 4 O at 1.57 to 1.72 Å. A site of Hf, which in the perfect crystal has 7 neighbours at a mean 2.15 Å, is empty, with 3 O at 2.07 to 2.15 Å and 4 O at 2.34 to 2.45 Å from its middle. A site of Hf, which in the perfect crystal has 7 neighbours at a mean 2.15 Å, is empty, with 7 O at 2.06 to 2.47 Å from its middle. The host's other largest moves are O by 0.32 Å and O by 0.31 Å. The largest moments, in μB, are 0.84 on O.", "nearest_atoms_Å": ["Si 0.33 0.47 -0.32", "O 0.47 -1.01 -0.85", "O -0.61 0.71 0.93", "O -0.07 1.49 -1.55", "O 1.90 1.09 -0.06", "O -0.01 -2.17 1.80", "O -2.12 -1.57 -2.52", "O 1.83 1.14 2.80", "O -2.60 1.16 -2.71", "O -2.62 -1.68 0.31", "O -3.16 1.25 0.19", "O 2.31 -1.60 3.02", "O 2.88 -1.68 0.08"]}, "Bader_charges_and_volumes_in_HSE06": "Si +3.30 e and 2.9 Å³; the perfect host's Hf +2.77 e and 9.8 Å³; the perfect host's O -1.39 e and 12.5 Å³", "elastic_dipole_eV": {"HSE06": [15.7, 4.4, 4.0, -0.8, -3.2, 2.7], "DD-r²SCAN": [16.5, 3.1, 7.5, -0.6, -3.9, 2.6], "r²SCAN": [15.3, 2.6, 5.5, -0.6, -3.5, 2.2]}, "relaxation_volume_Å3": {"HSE06": 7.2, "DD-r²SCAN": 9.6, "r²SCAN": 8.4}, "relaxation_volume_with_the_Fermi_level_at_the_conduction_band_Å3": {"HSE06": 7.0, "DD-r²SCAN": 5.8, "r²SCAN": 5.8}, "slopes_of_the_formation_energy": {"meV_per_%_of_biaxial_strain": {"(0 0 1)": {"HSE06": -175, "DD-r²SCAN": -136, "r²SCAN": -138}}, "meV_per_%_of_strain_under_uniaxial_stress": {"[1 0 0]": {"HSE06": -151, "DD-r²SCAN": -168, "r²SCAN": -156}}}}], "agreement_of_the_methods": "Each of the defect's volumes and slopes has 3 methods. Of the 4 that aren't close to zero, they agree on every sign, and their range is a median 20% of the largest size.", "series_in_HSE06": {"hydrostatic_pressure": {"volume_change_%": [-1.5, 0.0, 1.5], "pressure_GPa": [3.05, 0.0, -3.16], "band_gap_eV": [5.732, 5.718, 5.723], "charge_-3": {"change_in_formation_energy_meV": [148, 0, -124], "mean_distance_from_Si_to_its_4_nearest_O_Å": [1.63, 1.632, 1.633], "mean_distance_from_an_empty_site_of_Hf_to_its_neighbours_Å": [2.256, 2.276, 2.298]}}, "biaxial_strain_on_(0 0 1)": {"strain_%": [-2.0, -1.0, 0.0, 1.0, 2.0], "stress_GPa": [-8.91, -4.41, 0.0, 4.24, 8.28], "volume_change_per_unit_strain": 1.08, "band_gap_eV": [5.882, 5.782, 5.718, 5.67, 5.63], "rise_of_the_valence_top_beyond_its_mean_slope_meV": [-37, -8, 0, -7, -28], "charge_-3": {"change_in_formation_energy_meV": [312, 160, 0, -184, -394], "mean_distance_from_Si_to_its_4_nearest_O_Å": [1.627, 1.629, 1.632, 1.634, 1.637], "mean_distance_from_an_empty_site_of_Hf_to_its_neighbours_Å": [2.243, 2.259, 2.276, 2.295, 2.313]}}, "uniaxial_stress_along_[1 0 0]": {"strain_%": [-1.0, 0.0, 1.0], "stress_GPa": [-2.48, 0.0, 2.59], "volume_change_per_unit_strain": 0.49, "band_gap_eV": [5.737, 5.718, 5.7], "charge_-3": {"change_in_formation_energy_meV": [140, 0, -154], "mean_distance_from_Si_to_its_4_nearest_O_Å": [1.632, 1.632, 1.632], "mean_distance_from_an_empty_site_of_Hf_to_its_neighbours_Å": [2.271, 2.276, 2.282]}}}, "run_times": ["HSE06 relaxation and search for lower states of the perfect supercell, in the DFT code (144 atoms): 42 s on one H200.", "HSE06 relaxation and search for lower states, in the DFT code (143 atoms): 46 s on one H200.", "HSE06 relaxations and searches for lower states under strain of the perfect supercell, in the DFT code, 2 runs (144 atoms): 76 to 92 s each on one H200.", "HSE06 relaxations and searches for lower states under strain of the perfect supercell, in the DFT code (144 atoms): 138 s on one H100.", "HSE06 relaxations and searches for lower states under strain, in the DFT code (143 atoms): 349 s on one H200.", "DD-r²SCAN relaxation and search for lower states of the perfect supercell, in the DFT code (144 atoms): 56 s on one H200.", "DD-r²SCAN relaxation and search for lower states, in the DFT code (143 atoms): 73 s on one H200.", "r²SCAN relaxation and search for lower states of the perfect supercell, in the DFT code (144 atoms): 178 s on 16 vCPUs (AMD EPYC).", "r²SCAN relaxation and search for lower states, in the DFT code (143 atoms): 198 s on 16 vCPUs (AMD EPYC)."]}